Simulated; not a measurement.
{"formula": "FrUSbO6", "space_group": "Imma", "property": "effective masses", "method": {"name": "r²SCAN without spin–orbit coupling or phonons, as the bare bands' conductivity masses, averaged over each edge's carriers at 300 K", "program": "The DFT code and BoltzTraP2 26.3.1"}, "notes": ["A carrier's mass is the harmonic mean over directions.", "The distance to the next band is the least at one k-point, among the states within 0.1 eV of the edge.", "A density-of-states mass gives the effective density of states at 300 K, and can lie under the conductivity mass where a band isn't parabolic.", "Values are capped at 50 mₑ. A heavier mass is only rough, and the interpolation's noise can make it far too light.", "In reality an actinide's 5f bands are much changed by spin–orbit coupling and by correlation, which are left out, so the figures for any edge that is made of them are only a rough guide.", "Coordinates of k are in the reciprocal axes of the conventional cell.", "The remaining notes are on the crystal's structure and ground state.", "Nearly all the compounds of Fr from which the hull is built are copies of like elements' compounds, so a missing competing phase is likelier than usual.", "Where empty 5f levels set the gap, that in r²SCAN can be far narrower than a hybrid functional's, and we haven't tested it against measurement.", "With spin–orbit coupling a gap in r²SCAN is usually too narrow, so it needn't be nearer the real one than the gap without."], "caution": "Some of these results are doubtful; see the notes after them.", "structure": {"cell": {"a": 7.344, "b": 7.908, "c": 10.81}, "sites": [["Fr", "4e", 0, 0.25, 0.6156], ["U", "4a", 0, 0, 0], ["Sb", "4c", 0.25, 0.25, 0.25], ["O", "4e", 0, 0.25, 0.3143], ["O", "4e", 0, 0.25, 0.9312], ["O", "16j", 0.1952, 0.071, 0.1257]], "relaxed_in": "r²SCAN", "starting_structure": "a guess, made by putting other elements into another crystal's structure, with its cell estimated from like compounds, by learned potentials and a fit to DFT's volumes"}, "values": {"electron_mass_mₑ": 33, "electron_masses_by_direction_mₑ": {"along b": 12, "along a": "over 50", "along c": "over 50"}, "electron_density_of_states_mass_mₑ": 19, "effective_density_of_conduction_states_at_300_K_per_cm3": 2.1e+21, "conduction_bottom_at": "Γ", "distance_to_the_next_conduction_band_eV": 0.0, "hole_mass_mₑ": 1.7, "hole_masses_by_direction_mₑ": {"along a": 1.3, "along b": 1.9, "along c": 2.1}, "hole_density_of_states_mass_mₑ": 1.6, "effective_density_of_valence_states_at_300_K_per_cm3": 4.9e+19, "valence_top_at": "zone-boundary point k = (0, 0, 1)", "distance_to_the_next_valence_band_eV": 0.16}, "ground_state": {"method": "r²SCAN", "program": "dft", "energy_above_hull_meV_per_atom": 0, "magnetic_order": "none"}, "notes_on_the_results": {"notes": ["Electrons, whose edge lies at Γ: 12.1 mₑ along b, 140 along a and 640 along c, with a harmonic mean of 32.9. Their density-of-states mass, with all bands and valleys, is 19.3 mₑ. At the edge's own wavevector, the next band lies 0.13 eV higher. Among the states within 0.1 eV of the edge, that vertical distance falls to zero.", "HSE06 puts the conduction bottom at zone-boundary point k = (0, 0, 1), so the electrons' masses may differ from these."], "on_the_method": {"known_error": "We have no test on bands as narrow as its electrons', whose masses depend strongly on the functional, and whose real carriers often hop as small polarons."}}, "run_times": {"this_property": ["r²SCAN single point with band energies, 5 runs (18 atoms, 3×3×3 k-mesh): from 20 s (bands at 38 k-points) to 33 s (bands at 204 k-points) on 16 vCPUs, summing to 2.1 min.", "BoltzTraP2, band interpolation and Boltzmann transport (18 atoms, 7 bands, 273 irreducible k-points): 4 s on 4 vCPUs (AMD EPYC).", "Together these used 34 vCPU-minutes."]}}